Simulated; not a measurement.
{"formula": "HfZr3Au2", "space_group": "P4mm", "property": "Bader charges", "method": {"name": "r²SCAN, with Bader's analysis of the density", "program": "our DFT code", "known_error": "In our tests on over 100 crystals, our DFT code's and VASP's mean charges of an element differed by 0.01 e in the median, and by about 0.3 e at most, in perchlorates, where our DFT code's match a calculation with all the electrons."}, "notes": ["Sites are numbered by element in the order of the structure's list, and are given only where an element's atoms differ by 0.05 e or more.", "A Bader charge is not an oxidation state: in a salt it's usually smaller, and in an alloy it also counts how the atoms share the space.", "Our own script averages the atoms' charges, and gives any maximum of the density on a bond between two like atoms of a non-metal or metalloid to those atoms.", "Electrons between the atoms, as in an electride, count as an atom's unless the density has a maximum there.", "The values leave out spin–orbit coupling."], "caution": "Some of these results are doubtful; see the notes after them.", "structure": {"cell": {"a": 3.279, "c": 11.694}, "sites": [["Hf", "1a", 0, 0, 0], ["Zr", "1a", 0, 0, 0.3188], ["Zr", "1b", 0.5, 0.5, 0.5006], ["Zr", "1b", 0.5, 0.5, 0.8231], ["Au", "1a", 0, 0, 0.6601], ["Au", "1b", 0.5, 0.5, 0.1507]], "relaxed_in": "r²SCAN", "starting_structure": "a guess, made by putting other elements into another crystal's structure, and relaxing or resizing it with learned potentials"}, "values": {"mean_charges_e": {"Hf": null, "Zr": null, "Au": -1.53}, "charges_of_unlike_sites_e": {"Au1": -1.51, "Au2": -1.56}, "mean_basin_volumes_Å3": {"Hf": 18.0, "Zr": 17.8, "Au": 25.5}, "electrons_outside_the_atoms_per_formula_unit": null}, "ground_state": {"method": "r²SCAN", "program": "our DFT code", "energy_above_hull_meV_per_atom": 1, "magnetic_order": "none"}, "notes_on_the_results": {"notes": ["The density has maxima away from the nuclei, whose 0.63 electrons per formula unit belong to no atom.", "Some are so faint that a small change of the density could remove them. Hf has +0.85 e with them and about +0.70 without and Zr has +0.95 e with them and about +0.79 without, so these charges are not settled.", "The basins leave out 3% of the cell, where the density is under 0.001 electrons per bohr³ or belongs to no atom."]}, "run_times": {"this_property": ["Our DFT code, r²SCAN single point with Bader charges (6 atoms, 726 k-points): 52 s on 4 vCPUs (AMD EPYC)."]}}